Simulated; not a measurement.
{"material": "P4/mmm TiAl(110) on Pbam PbZrO₃(100)", "family": "metals on semiconductors and insulators", "design": {"substrate": "PbZrO3", "film": "TiAl", "fit": 1}, "method": "One abrupt interface between two stoichiometric slabs in vacuum, at 0 K, with the film strained to the substrate. Indices are on the axes of each space group's standard setting. Each crystal was relaxed beforehand in r²SCAN+rVV10 in VASP. The learned potential PET-MAD ranked its faces and endings, and with D3 chose the arrangement, and but for magnetic metals and some other magnets set the film's thinning and inner displacements and each slab's far face, which DFT holds as they are. r²SCAN+rVV10 in our DFT code (PAW, 480 eV, dipole correction) relaxed up to 6 Å on each side of the interface, and the same atoms of each slab alone, for up to three pairs of endings. The values are those of the pair with the highest work of separation less the cost of its two cuts, which is the potential's less what the bare slabs gain in DFT. Band edges are those of the unstrained bulk crystals in HSE06, plus any spin–orbit shift from r²SCAN in VASP, lined up by the atoms' potentials in each slab's middle, and followed to the interface along any field there.", "check_against_measurements": {"summary": "The barriers were compared with published measurements on 249 pairs, whatever face was measured and with a pair's two barriers related by its measured gap, and were 0.45 eV off for electrons and 0.53 for holes (root mean square), with the largest misses on wide gaps. Their differences between two substrates under one metal beat predicting none, though for electrons only narrowly without the gaps of over 5 eV, but those between two metals on one substrate didn't: they were 0.44 eV off against 0.38, though 70% of those measured at 0.2 eV or more had the right sign. The works were compared with those of 62 pairs, mostly from liquid drops on ceramics or glass and then raised by 28% (the median by which the solid metals' calculated surface energies exceed their liquids' measured surface tensions), and were 0.76 J/m² too high on average, most of all on nitrides, SiC and diamond, and their differences were worse than predicting none (1.04 against 0.54 J/m²). The dipole is unchecked. Where two metals' barriers were calculated to differ by 0.65 eV or more, the measured difference was typically a third of that, so a ranking of metals is the calculation's, and may not hold in real contacts. The 25 electron barriers that were calculated at 0.6 eV or less, with 1.5 eV or more for holes, were 0.5 eV too low on average. About a fifth of the library was added after this comparison: most of its magnets, ordered alloys and semimetals, every crystal of over 24 atoms, and those with Pr, Nd or a noble gas. Eleven electron barriers with those metals, seven of them Cr's, were then 0.77 eV off, or 0.43 without Cr on BN, which was 2.2 eV too low. Three more were stopped unfinished.", "properties": {"electron barrier": {"bar": "missed, with an error in a change of substrate of 0.63 eV, against a bar of 0.40 and 1.31 for predicting no change", "least_change_taken_as_resolved": "0.65 eV"}, "hole barrier": {"bar": "missed, with an error in a change of substrate of 0.80 eV, against a bar of 0.40 and 1.71 for predicting no change", "least_change_taken_as_resolved": "0.8 eV"}}, "failed": {"a barrier's change between two metals on one substrate": "an error of 0.44 eV, against a bar of 0.40 and 0.38 for predicting no change", "work of separation": "an error in a change of 1.04 J/m², against a bar of 0.45 and 0.54 for predicting no change"}}, "known_limit": "Against measurements of liquid metals on crystals with a gap, this method's works of separation did worse than predicting no change. They are those of ideal, clean faces, and can be many times the measured ones, above all on diamond, SiC and nitrides.", "warnings": ["Only those faces of PbZrO₃ that have small cells were tried, so it may have one of lower energy.", "Nothing tests how far the two crystals would react in time, or whether this interface could be grown. Other faces, endings or oxygen contents can give very different values."], "caution": "Some of these results are doubtful; see the notes after them.", "substrate": {"formula": "PbZrO3", "space_group": "Pbam", "lattice_lengths_A": [5.88, 11.804, 8.193], "face": "(100)", "cells_in_the_ending": 1, "outer_planes_before_relaxing": "PbO₂, PbZr₂ at 0.4 Å, O₆ at 1.7 Å, O₂ at 1.9 Å (the cut goes through a plane of Pb₂Zr₄O₂, and leaves it partly filled, with PbZr₂O₂)", "on_the_relaxed_bare_face": "each element's outermost atom lies at a depth of 0.0 Å for O, 0.6 Å for Zr and 0.8 Å for Pb", "hse06_gap_eV": 3.53, "r2scan_rvv10_gap_without_spin_orbit_coupling_eV": 3.12, "spin_orbit_coupling_included": true, "bare_ionisation_energy_eV": 5.5, "bare_electron_affinity_eV": 1.96}, "film": {"formula": "TiAl", "space_group": "P4/mmm", "lattice_lengths_A": [2.806, 2.806, 4.061], "face": "(110)", "cells_in_the_ending": 1, "outer_planes_before_relaxing": "TiAl, TiAl at 2.0 Å", "on_the_relaxed_bare_face": "each element's outermost atom lies at a depth of 0.0 Å for Al and 0.0 Å for Ti", "note": "The lattice lengths are the unstrained crystal's, and the bare levels the strained film's.", "bare_work_function_eV": 4.2}, "fit": "6 cells of TiAl(110) on 1 of PbZrO₃(100), with [001] along [001], in 96.7 Å² and 212 atoms; the film is strained by +0.9% and −0.9% in the plane and +0.1% along its normal", "values": {"electron_barrier_eV": 1.66, "hole_barrier_eV": 1.87, "work_of_separation_J_per_m2": 1.25, "shortest_distance_across_A": 1.88, "interface_dipole_eV": 0.57}, "standard_errors": {}, "definitions": {"electron_barrier_eV": "The substrate's conduction edge less the Fermi level.", "hole_barrier_eV": "The Fermi level less the substrate's valence edge.", "work_of_separation_J_per_m2": "The energy to part the interface into two relaxed slabs, with the film still strained.", "shortest_distance_across_A": "The shortest distance between an atom of the substrate and one of the film.", "interface_dipole_eV": "How far joining raises the film's levels against the substrate's, from where a common vacuum level puts them."}, "search": ["the learned potential PET-MAD, with D3's dispersion, relaxed 32 placings of 2 pairs of endings, and has a work of separation of 1.23 J/m² for this one", "PbZrO₃ ends, before relaxing and in one cell of its face, in PbO₂, PbZr₂ at 0.4 Å, O₆ at 1.7 Å, O₂ at 1.9 Å (the cut goes through a plane of Pb₂Zr₄O₂, and leaves it partly filled, with PbZr₂O₂)", "TiAl ends, before relaxing and in one cell of its face, in TiAl, TiAl at 2.0 Å", "TiAl's (110) is (100) on the fcc-like axes that are often used for it"], "other_endings": ["in the same DFT with PbZrO₃ ending in O₂, Pb₂Zr₂ at 0.4 Å, O₆ at 1.7 Å, O₂ at 1.9 Å (the cut goes through a plane of Pb₃Zr₄O₃, and leaves it partly filled, with Pb₂Zr₂O), which ranks 0.05 J/m² behind: electron barrier 1.56 eV, hole barrier 1.97 eV, dipole +0.54 eV and work of separation 1.20 J/m², with a bare ionisation energy of 5.63 eV for PbZrO₃ and Ti–O nearest across (its joined cell's furthest atom, of Pb, moved 0.72 Å)"], "bonding": "shortest distance across 1.88 Å (Ti–O, the film's atom first); contacts within 1.17 times their covalent radii and 0.7 Å of both atoms' shortest: Ti–O 2.1 per nm² at 1.88–1.89 Å, Ti–Pb 2.1 per nm² at 2.72–2.82 Å, Al–Zr 2.1 per nm² at 3.38 Å", "structure": {"cell_A": [[8.193, 0.0, 0.0], [0.0, 11.804, 0.0], [0.0, 0.0, 48.0]], "symbols": "O Pb O Zr Zr Pb O O O O O O O O O Pb Pb O Zr Zr Zr Zr O Pb Pb O O O O O O O O O O Pb Pb O Zr Zr Zr Zr O Pb Pb O O O O O O O O O O Pb Pb O Zr Zr Zr Zr O Pb Pb O O O O O O O O O O Pb Pb O Zr Zr Zr Zr O Pb Pb O O O O O O O O O O Pb Pb O Zr Zr Zr Zr O Pb Pb O O O O O O O O O O Pb Pb O Zr Zr Zr Zr O Pb Pb O O O O O O O O O Pb Zr Zr O Pb O Ti Al Ti Al Ti Al Ti Al Ti Al Ti Al Ti Al Ti Al Ti Al Ti Al Ti Al Ti Al Ti Al Ti Al Ti Al Ti Al Ti Al Ti Al Ti Al Ti Al Ti Al Ti Al Ti Al Ti Al Ti Al Ti Al Ti Al Ti Al Ti Al Ti Al Ti Al Ti Al Ti Al Ti Al Ti Al Ti Al", "substrate_atoms": 140, "positions_from_the_learned_potential_A": [[0.01, 1.38, 7.29], [8.18, 10.06, 7.96], [4.1, 1.5, 7.34], [2.04, 1.48, 7.88], [6.16, 1.47, 7.88], [4.09, 4.59, 8.15], [2.06, 3.02, 8.99], [6.14, 3.01, 9.0], [5.6, 5.87, 9.28], [2.59, 5.87, 9.28], [6.25, 11.74, 9.07], [1.96, 11.76, 9.09], [6.77, 8.96, 9.27], [1.41, 8.96, 9.26], [8.19, 4.58, 10.62], [4.1, 7.16, 10.43], [8.19, 7.52, 10.36], [4.1, 3.99, 10.63], [6.12, 10.35, 10.64], [2.07, 10.35, 10.64], [6.19, 4.46, 10.67], [2.0, 4.46, 10.67], [4.1, 9.98, 10.76], [8.19, 1.55, 10.91], [4.09, 1.71, 10.98], [0.0, 10.82, 11.05], [6.3, 2.72, 11.9], [1.9, 2.72, 11.9], [2.41, 11.7, 12.21], [5.79, 11.7, 12.21], [2.29, 5.88, 12.15], [5.9, 5.88, 12.15], [1.7, 8.87, 12.17], [6.49, 8.87, 12.17], [0.0, 1.11, 13.29], [4.1, 10.35, 13.3], [0.0, 10.28, 13.34], [4.1, 1.86, 13.43], [2.05, 7.37, 13.53], [6.14, 7.37, 13.53], [2.05, 1.47, 13.63], [6.14, 1.47, 13.63], [4.1, 7.76, 13.73], [0.0, 4.38, 13.82], [4.1, 4.45, 13.86], [0.0, 7.01, 13.88], [1.79, 3.09, 14.87], [6.41, 3.09, 14.87], [5.75, 5.9, 15.05], [2.44, 5.9, 15.05], [5.96, 0.0, 15.05], [2.23, 0.0, 15.05], [6.41, 8.72, 15.23], [1.79, 8.72, 15.23], [0.0, 4.79, 16.23], [4.1, 7.35, 16.24], [0.0, 7.42, 16.28], [4.1, 4.04, 16.37], [6.14, 10.34, 16.47], [2.05, 10.34, 16.47], [6.14, 4.43, 16.57], [2.05, 4.43, 16.57], [4.1, 9.95, 16.67], [0.0, 1.52, 16.76], [4.1, 1.45, 16.8], [0.0, 10.69, 16.82], [6.41, 2.82, 17.81], [1.79, 2.82, 17.81], [2.44, 0.0, 17.99], [5.75, 0.0, 17.99], [2.23, 5.9, 17.99], [5.96, 5.9, 17.99], [1.79, 8.99, 18.17], [6.41, 8.99, 18.17], [0.0, 1.11, 19.17], [4.1, 10.35, 19.18], [0.0, 10.28, 19.22], [4.1, 1.86, 19.31], [2.05, 7.37, 19.41], [6.14, 7.37, 19.41], [2.05, 1.47, 19.51], [6.14, 1.47, 19.51], [4.1, 7.76, 19.61], [0.0, 4.38, 19.7], [4.1, 4.45, 19.74], [0.0, 7.01, 19.76], [1.79, 3.09, 20.75], [6.41, 3.09, 20.75], [5.75, 5.9, 20.93], [2.44, 5.9, 20.93], [5.96, 0.0, 20.93], [2.23, 0.0, 20.93], [6.41, 8.72, 21.11], [1.79, 8.72, 21.11], [0.0, 4.79, 22.11], [4.1, 7.35, 22.12], [0.0, 7.42, 22.16], [4.1, 4.04, 22.25], [6.14, 10.34, 22.35], [2.05, 10.34, 22.35], [6.14, 4.43, 22.45], [2.05, 4.43, 22.45], [4.1, 9.95, 22.55], [8.19, 1.44, 22.7], [4.1, 1.34, 22.64], [0.0, 10.64, 22.7], [6.53, 2.94, 23.84], [1.67, 2.94, 23.84], [2.39, 0.12, 23.76], [5.8, 0.12, 23.76], [2.21, 5.88, 23.88], [5.98, 5.88, 23.88], [1.87, 9.1, 24.11], [6.33, 9.1, 24.11], [8.19, 0.95, 24.97], [4.1, 10.04, 25.0], [8.19, 10.23, 25.08], [4.1, 1.83, 25.26], [2.03, 7.36, 25.35], [6.16, 7.36, 25.35], [2.07, 1.43, 25.4], [6.12, 1.43, 25.4], [4.1, 7.76, 25.02], [8.19, 4.3, 25.32], [4.09, 4.6, 25.41], [0.0, 7.27, 25.44], [1.43, 2.92, 26.66], [6.76, 2.92, 26.66], [5.53, 5.91, 26.69], [2.65, 5.91, 26.69], [6.12, 11.77, 26.86], [2.08, 11.77, 26.85], [5.98, 8.72, 27.04], [2.23, 8.71, 27.04], [4.08, 6.68, 28.12], [6.14, 10.29, 28.1], [2.08, 10.3, 28.1], [4.12, 10.36, 28.76], [8.19, 2.54, 28.23], [0.02, 10.34, 28.7], [4.13, 0.54, 40.71], [6.18, 2.51, 40.71], [4.13, 10.38, 38.75], [6.18, 0.54, 38.78], [4.13, 0.54, 36.78], [6.18, 10.38, 36.78], [4.13, 10.38, 34.83], [6.18, 0.54, 34.81], [4.13, 0.54, 32.84], [6.18, 10.38, 32.8], [4.13, 10.4, 30.64], [6.19, 0.53, 30.9], [0.03, 0.54, 40.71], [2.08, 2.51, 40.71], [0.03, 10.38, 38.75], [2.08, 0.54, 38.78], [0.04, 0.54, 36.78], [2.08, 10.38, 36.78], [0.03, 10.38, 34.83], [2.08, 0.54, 34.81], [0.03, 0.52, 32.87], [2.08, 10.38, 32.8], [0.03, 10.36, 30.61], [2.07, 0.53, 30.9], [4.13, 4.48, 40.71], [6.18, 6.45, 40.71], [4.13, 2.51, 38.75], [6.18, 4.48, 38.78], [4.13, 4.48, 36.78], [6.18, 2.51, 36.78], [4.13, 2.51, 34.83], [6.18, 4.48, 34.82], [4.13, 4.47, 32.87], [6.17, 2.51, 32.83], [4.13, 2.52, 30.87], [6.18, 4.48, 30.86], [0.03, 4.48, 40.71], [2.08, 6.45, 40.71], [0.03, 2.51, 38.75], [2.08, 4.48, 38.78], [0.04, 4.48, 36.78], [2.08, 2.51, 36.78], [0.04, 2.51, 34.83], [2.08, 4.48, 34.82], [0.03, 4.49, 32.88], [2.09, 2.51, 32.83], [0.03, 2.52, 30.95], [2.08, 4.48, 30.86], [4.13, 8.41, 40.71], [6.18, 10.38, 40.71], [4.13, 6.45, 38.75], [6.18, 8.41, 38.78], [4.13, 8.41, 36.78], [6.18, 6.45, 36.78], [4.13, 6.45, 34.83], [6.18, 8.42, 34.81], [4.13, 8.43, 32.86], [6.19, 6.45, 32.82], [4.13, 6.44, 30.93], [6.18, 8.43, 30.91], [0.03, 8.41, 40.71], [2.08, 10.38, 40.71], [0.03, 6.45, 38.75], [2.08, 8.41, 38.78], [0.04, 8.41, 36.78], [2.08, 6.45, 36.78], [0.04, 6.45, 34.83], [2.08, 8.42, 34.81], [0.03, 8.42, 32.85], [2.08, 6.45, 32.82], [0.04, 6.42, 30.86], [2.08, 8.43, 30.92]], "relaxed_positions_A": [[0.01, 1.38, 7.29], [8.18, 10.06, 7.96], [4.1, 1.5, 7.34], [2.04, 1.48, 7.88], [6.16, 1.47, 7.88], [4.09, 4.59, 8.15], [2.06, 3.02, 8.99], [6.14, 3.01, 9.0], [5.6, 5.87, 9.28], [2.59, 5.87, 9.28], [6.25, 11.74, 9.07], [1.96, 11.76, 9.09], [6.77, 8.96, 9.27], [1.41, 8.96, 9.26], [8.19, 4.58, 10.62], [4.1, 7.16, 10.43], [8.19, 7.52, 10.36], [4.1, 3.99, 10.63], [6.12, 10.35, 10.64], [2.07, 10.35, 10.64], [6.19, 4.46, 10.67], [2.0, 4.46, 10.67], [4.1, 9.98, 10.76], [8.19, 1.55, 10.91], [4.09, 1.71, 10.98], [0.0, 10.82, 11.05], [6.3, 2.72, 11.9], [1.9, 2.72, 11.9], [2.41, 11.7, 12.21], [5.79, 11.7, 12.21], [2.29, 5.88, 12.15], [5.9, 5.88, 12.15], [1.7, 8.87, 12.17], [6.49, 8.87, 12.17], [0.0, 1.11, 13.29], [4.1, 10.35, 13.3], [0.0, 10.28, 13.34], [4.1, 1.86, 13.43], [2.05, 7.37, 13.53], [6.14, 7.37, 13.53], [2.05, 1.47, 13.63], [6.14, 1.47, 13.63], [4.1, 7.76, 13.73], [0.0, 4.38, 13.82], [4.1, 4.45, 13.86], [0.0, 7.01, 13.88], [1.79, 3.09, 14.87], [6.41, 3.09, 14.87], [5.75, 5.9, 15.05], [2.44, 5.9, 15.05], [5.96, 0.0, 15.05], [2.23, 0.0, 15.05], [6.41, 8.72, 15.23], [1.79, 8.72, 15.23], [0.0, 4.79, 16.23], [4.1, 7.35, 16.24], [0.0, 7.42, 16.28], [4.1, 4.04, 16.37], [6.14, 10.34, 16.47], [2.05, 10.34, 16.47], [6.14, 4.43, 16.57], [2.05, 4.43, 16.57], [4.1, 9.95, 16.67], [0.0, 1.52, 16.76], [4.1, 1.45, 16.8], [0.0, 10.69, 16.82], [6.41, 2.82, 17.81], [1.79, 2.82, 17.81], [2.44, 0.0, 17.99], [5.75, 0.0, 17.99], [2.23, 5.9, 17.99], [5.96, 5.9, 17.99], [1.79, 8.99, 18.17], [6.41, 8.99, 18.17], [0.0, 1.11, 19.17], [4.1, 10.35, 19.18], [0.0, 10.28, 19.22], [4.1, 1.86, 19.31], [2.05, 7.37, 19.41], [6.14, 7.37, 19.41], [2.05, 1.47, 19.51], [6.14, 1.47, 19.51], [4.1, 7.76, 19.61], [0.0, 4.38, 19.7], [4.1, 4.45, 19.74], [0.0, 7.01, 19.76], [1.79, 3.09, 20.75], [6.41, 3.09, 20.75], [5.75, 5.9, 20.93], [2.44, 5.9, 20.93], [5.96, 0.0, 20.93], [2.23, 0.0, 20.93], [6.41, 8.72, 21.11], [1.79, 8.72, 21.11], [0.0, 4.79, 22.11], [4.1, 7.35, 22.12], [0.0, 7.42, 22.16], [4.1, 4.04, 22.25], [6.14, 10.34, 22.35], [2.05, 10.34, 22.35], [6.14, 4.43, 22.45], [2.05, 4.43, 22.45], [4.1, 9.95, 22.55], [8.19, 1.43, 22.7], [4.1, 1.34, 22.66], [0.0, 10.63, 22.71], [6.54, 2.94, 23.84], [1.66, 2.94, 23.84], [2.38, 0.12, 23.77], [5.81, 0.12, 23.77], [2.24, 5.89, 23.88], [5.96, 5.89, 23.88], [1.87, 9.1, 24.12], [6.33, 9.1, 24.11], [8.19, 0.96, 24.98], [4.1, 10.04, 25.0], [8.19, 10.23, 25.08], [4.1, 1.83, 25.24], [2.04, 7.36, 25.35], [6.16, 7.36, 25.36], [2.07, 1.43, 25.4], [6.13, 1.43, 25.4], [4.1, 7.75, 25.02], [8.19, 4.28, 25.3], [4.1, 4.62, 25.35], [0.0, 7.28, 25.42], [1.42, 2.93, 26.66], [6.77, 2.93, 26.66], [5.53, 5.9, 26.69], [2.66, 5.9, 26.69], [6.14, 11.79, 26.87], [2.07, 11.78, 26.86], [5.97, 8.74, 27.03], [2.24, 8.73, 27.03], [4.09, 6.61, 28.13], [6.14, 10.3, 28.1], [2.08, 10.3, 28.1], [4.11, 10.38, 28.77], [8.19, 2.56, 28.23], [0.01, 10.32, 28.73], [4.11, 0.55, 40.72], [6.16, 2.52, 40.72], [4.12, 10.39, 38.75], [6.17, 0.56, 38.78], [4.12, 0.55, 36.78], [6.17, 10.39, 36.79], [4.12, 10.4, 34.83], [6.17, 0.55, 34.8], [4.12, 0.57, 32.83], [6.17, 10.4, 32.79], [4.12, 10.4, 30.65], [6.18, 0.55, 30.89], [0.02, 0.55, 40.72], [2.07, 2.52, 40.72], [0.02, 10.39, 38.75], [2.07, 0.56, 38.78], [0.02, 0.55, 36.78], [2.07, 10.39, 36.79], [0.02, 10.39, 34.83], [2.07, 0.55, 34.8], [0.02, 0.54, 32.86], [2.06, 10.4, 32.79], [0.02, 10.38, 30.62], [2.05, 0.55, 30.89], [4.11, 4.49, 40.72], [6.16, 6.46, 40.72], [4.12, 2.52, 38.75], [6.17, 4.49, 38.78], [4.12, 4.49, 36.78], [6.17, 2.52, 36.79], [4.12, 2.51, 34.84], [6.17, 4.49, 34.82], [4.12, 4.47, 32.88], [6.16, 2.52, 32.81], [4.12, 2.53, 30.89], [6.16, 4.5, 30.88], [0.02, 4.49, 40.72], [2.07, 6.46, 40.72], [0.02, 2.52, 38.75], [2.07, 4.49, 38.78], [0.02, 4.49, 36.78], [2.07, 2.52, 36.79], [0.02, 2.52, 34.83], [2.07, 4.49, 34.82], [0.02, 4.51, 32.88], [2.07, 2.52, 32.81], [0.02, 2.53, 30.95], [2.07, 4.5, 30.88], [4.11, 8.42, 40.72], [6.16, 10.39, 40.72], [4.12, 6.46, 38.75], [6.17, 8.42, 38.78], [4.12, 8.42, 36.78], [6.17, 6.46, 36.79], [4.12, 6.46, 34.83], [6.17, 8.43, 34.8], [4.12, 8.44, 32.86], [6.17, 6.46, 32.81], [4.12, 6.48, 30.94], [6.16, 8.43, 30.92], [0.02, 8.42, 40.72], [2.07, 10.39, 40.72], [0.02, 6.46, 38.75], [2.07, 8.42, 38.78], [0.02, 8.42, 36.78], [2.07, 6.46, 36.79], [0.02, 6.47, 34.84], [2.07, 8.43, 34.8], [0.02, 8.42, 32.84], [2.07, 6.46, 32.81], [0.02, 6.44, 30.89], [2.07, 8.43, 30.92]], "largest_force_eV_per_A": 0.021}, "notes_on_the_results": {"warnings": ["PbZrO₃'s bare levels, and so the dipole, are those of its partly filled plane, and may be far from a real surface's. So may the line-up, where the crystals hardly bond."]}, "run_times": ["structure search with the learned potential PET-MAD and D3 (212 atoms): 832 s on 16 vCPUs (AMD EPYC).", "r²SCAN+rVV10 potentials and edges of a bulk crystal in our DFT code (40 atoms): 16 s on 16 vCPUs (Intel Xeon).", "HSE06 band edges of a bulk crystal in our DFT code (40 atoms): 50 s on 60 vCPUs (AMD EPYC).", "r²SCAN+rVV10 relaxation of a slab in our DFT code, 5 runs (72 to 212 atoms): 38 to 696 s each on 16 vCPUs (AMD EPYC).", "r²SCAN+rVV10 single point of a slab in our DFT code, 2 runs (212 atoms): 251 to 265 s each on 60 vCPUs (AMD EPYC, Intel Xeon).", "r²SCAN+rVV10 single point of a slab in our DFT code, 3 runs (72 to 140 atoms): 50 to 168 s each on 16 vCPUs (AMD EPYC)."]}